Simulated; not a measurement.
{"formula": "V3Ag", "space_group": "Cmmm", "property": "magnetocrystalline anisotropy and orbital moments", "method": {"name": "r²SCAN with spin–orbit coupling, in the projected form, by second variation, summed by tetrahedra", "program": "dft", "known_error": "On 20 ferromagnetic metals in our tests, given their measured structures and orders, it had the measured easy direction for 16 and the anisotropy constant within a factor of two for 10, but another order can reverse its sign. r²SCAN has no unique form for spins that can tilt. On 60 random magnets with small cells, in the DFT code but with smearing, older PAW data and coarser k-meshes, the spin–orbit part in its multicollinear form, which we trust less, differed from the projected form's by a median of 21%, and had the other sign for 6. In the projected form, second variation came within 10% of self-consistent runs for 56 of the 58 of those that had both."}, "notes": ["The anisotropy is for 0 K, and includes the dipolar energy. We haven't tested the orbital moments against measurements."], "caution": "The crystal's structure or ground state is in some doubt; see the notes after the results.", "structure": {"cell": {"a": 3.078, "b": 4.295, "c": 8.702}, "sites": [["V", "2a", 0, 0, 0], ["V", "4l", 0, 0.5, 0.2302], ["Ag", "2d", 0, 0, 0.5]], "relaxed_in": "r²SCAN", "starting_structure": "a guess, made by putting other elements into a known structure and scaling its cell"}, "values": {"anisotropy_constant_MJ_per_m3": 0.072, "anisotropy_energy_meV_per_magnetic_atom": 0.013, "easy_axis": "[1 0.61 0]", "hard_axis": "[1 −0.84 0]", "direction_is_clear_of_the_k_point_error": true, "orbital_moments_μB": {"spins along [1 0.61 0]": {"V2": -0.014}, "spins along c": {"V2": -0.014}}}, "ground_state": {"method": "r²SCAN", "program": "dft", "energy_above_hull_meV_per_atom": null, "magnetic_order": "antiferromagnetic", "kind_of_order_is_decided_in_this_method": false}, "notes_on_the_results": {"notes": ["In the calculated order, spins are opposed in half of the V2–V2 pairs at 2.64 Å and in all at 3.08 Å. An element's sites are numbered as they come in the structure. The real crystal's pattern can be another.", "Spin–orbit coupling is added to the collinear state by second variation. In r²SCAN the spin moments within atomic spheres are V2 ±0.78 μB.", "The easiest direction is [1 0.61 0]. Spins along c cost 0.0129 meV per magnetic atom more, and along [1 −0.84 0], the hardest, 0.0158. The barrier between the first two is K = 0.072 MJ/m³, to within about 0.003 from the k-points and how they are summed. The order has less symmetry than the crystal, and this is for the domain whose spins are reversed by the shortest step along [1 −1 0] and kept by that along [110].", "In meV per magnetic atom, the energy along c less that along [1 0.61 0] is made of +0.0094 from spin–orbit coupling in second variation with smearing, −0.0004 from removing the smearing and +0.0039 from the dipolar fields between the atoms (without a sample's shape). Half the change in each element's spin–orbit energy is V +0.0072, Ag +0.0021. That splits what two elements cause together equally between them, and would add up to the first part if second order were exact.", "Orbital moments are means over a site's atoms, projected on orthogonalised (Löwdin) atomic orbitals, in second variation, and positive where parallel to the atom's spin.", "The dipolar part is summed over the spin density of the run without spin–orbit coupling. It leaves out each atom's field on itself, taking an atom to be all the points that lie nearest to it. With touching spheres as the atoms, it would be +0.0041 meV per magnetic atom, in place of +0.0039.", "In its projected form, r²SCAN sees the spin density only along the direction that is being tested, so a tilt of the spins away from that direction has no exchange field.", "The finest k-mesh has 3,072 points. The directions' energies are summed on it by tetrahedra, which have no smearing but converge more slowly with the k-mesh. The density, the spin and orbital moments and the elements' shares have a Gaussian smearing of 0.1 eV. The PAW data and the cutoff, of 462 eV, are the defaults of the DFT code.", "The remaining notes are on the crystal's structure and ground state.", "The magnetic order is undecided, since the lowest states are too close to rank with confidence. DFT often gives a metal weak moments that the real one lacks, so this one's may not be real.", "In its magnetic order, a distortion strains the crystal by up to 0.6%, which is averaged out in the structure that is given.", "The energy above the hull isn't given."]}, "run_times": {"this_property": ["r²SCAN single point (8 atoms, 384 k-points, spin-polarised): 27 s on 8 vCPUs (Intel Xeon).", "NumPy and SciPy, dipolar sum over the spin density: 3 s on 8 vCPUs (Intel Xeon).", "r²SCAN single point with force-theorem magnetic anisotropy, continued from the converged state (8 atoms, 384 k-points, 3,072-point k-mesh for the non-self-consistent bands, spin-polarised): 4.2 min on 8 vCPUs (Intel Xeon).", "Together these used 38 vCPU-minutes."]}}